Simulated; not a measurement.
{"series": "Wet etching by F⁻, with 3 further water molecules: Si(SiH₃)(OH)R–H", "what_changes": "the group R on the centre", "about": "These values are gathered from the members' own records, and the series may have further members that aren't given here. A pair of members is compared in the methods that have both. The methods disagree on it if two put it in opposite orders, each by more than any stated margin, and it's otherwise too close to tell if one is within that margin. Signs are counted likewise. A percentage is null where the mean size is within the margin. Agreement between methods doesn't show that they're right.", "quantities": [{"quantity": "the free-energy barrier at 25 °C, in kJ/mol, as the largest rise from the separate reactants, their complex or an intermediate", "methods_and_checks": ["Each cluster is a free molecule, whose name gives the bond that breaks after a dash, or as atoms 1 and 2 of its SMILES, and one step's rate isn't a film's etch rate. The functionals' values are def2-TZVPD single points by PySCF 2.15.1, in SMD water unless another continuum is named, on B3LYP-D4's structures, which a learned potential proposed, and with B3LYP-D4's vibrations. Any CCSD(T) is Psi4 1.11's DLPNO, with MP2's correction to the basis limit and ωB97M-V's solvation. The separate reactants are the cluster alone, and the etchant with its waters, each at 1 mol/L but for water, which is pure. Every method's barrier is along the path whose top is the lowest found by ωB97M-V, though it may start from a minimum beside that path, and every method's highest free energy is on that same path, which needn't be the lowest by the other methods. These calculations missed their check against measurements. ωB97M-V's barriers are 13 kJ/mol (17%) off on average for molecules in water, and order 49 of 53 clearly different pairs rightly, but its differences are about as far off as the measured ones are large. Against films' etch rates it's 27 kJ/mol (30%) off for Si, Ge and their compounds, and 44 (54%) too low for metals' oxides. It orders only 24 of 35 clear pairs of films rightly, and wrongly makes nitride faster than silica in dilute HF, and Ge slower than Si in H₂O₂."], "members": [{"member": "Si(SiH₃)₂(OH)–H", "note": "Associative.", "ωB97M-V": 83.9, "PBE0-D3(BJ)": 77.3, "r²SCAN-D4": 63.1, "LC-ωPBE-D3(BJ)": 91.6, "CCSD(T)": 94.1, "ωB97M-V in C-PCM": 74.8}, {"member": "Si(GeH₃)(SiH₃)(OH)–H", "note": "Associative.", "ωB97M-V": 83.9, "PBE0-D3(BJ)": 83.1, "LC-ωPBE-D3(BJ)": 95.0, "ωB97M-V in C-PCM": 75.1}, {"member": "Si(SiH₃)(SnH₃)(OH)–H", "note": "Associative.", "ωB97M-V": 88.1, "PBE0-D3(BJ)": 78.6, "r²SCAN-D4": 63.9, "LC-ωPBE-D3(BJ)": 94.9, "ωB97M-V in C-PCM": 79.6}, {"member": "Si(SiH₃)(CH₃)(OH)–H", "note": "Associative.", "ωB97M-V": 82.7, "PBE0-D3(BJ)": 80.5, "r²SCAN-D4": 71.0, "LC-ωPBE-D3(BJ)": 94.3, "CCSD(T)": 92.9, "ωB97M-V in C-PCM": 74.1}, {"member": "Si(SiH₃)(NH₂)(OH)–H", "note": "Associative.", "ωB97M-V": 68.7, "PBE0-D3(BJ)": 70.6, "r²SCAN-D4": 67.6, "LC-ωPBE-D3(BJ)": 74.7, "CCSD(T)": 79.8, "ωB97M-V in C-PCM": 67.2}, {"member": "Si(OSiH₃)(SiH₃)(OH)–H", "note": "Associative.", "ωB97M-V": 67.0, "PBE0-D3(BJ)": 61.9, "r²SCAN-D4": 47.6, "LC-ωPBE-D3(BJ)": 76.1, "CCSD(T)": 77.5, "ωB97M-V in C-PCM": 59.2}, {"member": "Si(BH₃⁻)(SiH₃)(OH)–H", "note": "Associative. Its record lists a doubt.", "ωB97M-V": 105.3, "PBE0-D3(BJ)": 110.8, "r²SCAN-D4": 103.3, "LC-ωPBE-D3(BJ)": 115.9, "CCSD(T)": 116.6, "ωB97M-V in C-PCM": 108.4}, {"member": "Si(SiH₃)(PH₂)(OH)–H", "note": "Associative. Its record lists a doubt.", "ωB97M-V": 83.1, "PBE0-D3(BJ)": 81.7, "LC-ωPBE-D3(BJ)": 95.8, "CCSD(T)": 94.1, "ωB97M-V in C-PCM": 74.1}, {"member": "Si(AsH₂)(SiH₃)(OH)–H", "note": "Associative.", "ωB97M-V": 85.6, "PBE0-D3(BJ)": 85.1, "r²SCAN-D4": 73.5, "LC-ωPBE-D3(BJ)": 96.1, "ωB97M-V in C-PCM": 79.7}]}, {"quantity": "the path's highest free energy above the separate reactants at 25 °C, in kJ/mol", "methods_and_checks": ["Each cluster is a free molecule, whose name gives the bond that breaks after a dash, or as atoms 1 and 2 of its SMILES, and one step's rate isn't a film's etch rate. The functionals' values are def2-TZVPD single points by PySCF 2.15.1, in SMD water unless another continuum is named, on B3LYP-D4's structures, which a learned potential proposed, and with B3LYP-D4's vibrations. Any CCSD(T) is Psi4 1.11's DLPNO, with MP2's correction to the basis limit and ωB97M-V's solvation. The separate reactants are the cluster alone, and the etchant with its waters, each at 1 mol/L but for water, which is pure. Every method's barrier is along the path whose top is the lowest found by ωB97M-V, though it may start from a minimum beside that path, and every method's highest free energy is on that same path, which needn't be the lowest by the other methods. These calculations missed their check against measurements. ωB97M-V's barriers are 13 kJ/mol (17%) off on average for molecules in water, and order 49 of 53 clearly different pairs rightly, but its differences are about as far off as the measured ones are large. Against films' etch rates it's 27 kJ/mol (30%) off for Si, Ge and their compounds, and 44 (54%) too low for metals' oxides. It orders only 24 of 35 clear pairs of films rightly, and wrongly makes nitride faster than silica in dilute HF, and Ge slower than Si in H₂O₂."], "members": [{"member": "Si(SiH₃)₂(OH)–H", "ωB97M-V": 83.9, "PBE0-D3(BJ)": 77.3, "r²SCAN-D4": 63.1, "LC-ωPBE-D3(BJ)": 91.6, "CCSD(T)": 94.1, "ωB97M-V in C-PCM": 74.8}, {"member": "Si(GeH₃)(SiH₃)(OH)–H", "ωB97M-V": 83.9, "PBE0-D3(BJ)": 83.1, "LC-ωPBE-D3(BJ)": 95.0, "ωB97M-V in C-PCM": 75.1}, {"member": "Si(SiH₃)(SnH₃)(OH)–H", "ωB97M-V": 88.1, "PBE0-D3(BJ)": 78.6, "r²SCAN-D4": 63.9, "LC-ωPBE-D3(BJ)": 94.9, "ωB97M-V in C-PCM": 79.6}, {"member": "Si(SiH₃)(CH₃)(OH)–H", "ωB97M-V": 82.7, "PBE0-D3(BJ)": 80.5, "r²SCAN-D4": 71.0, "LC-ωPBE-D3(BJ)": 94.3, "CCSD(T)": 92.9, "ωB97M-V in C-PCM": 74.1}, {"member": "Si(SiH₃)(NH₂)(OH)–H", "ωB97M-V": 68.7, "PBE0-D3(BJ)": 70.6, "r²SCAN-D4": 67.6, "LC-ωPBE-D3(BJ)": 74.7, "CCSD(T)": 79.8, "ωB97M-V in C-PCM": 67.2}, {"member": "Si(OSiH₃)(SiH₃)(OH)–H", "ωB97M-V": 67.0, "PBE0-D3(BJ)": 61.9, "r²SCAN-D4": 47.6, "LC-ωPBE-D3(BJ)": 76.1, "CCSD(T)": 77.5, "ωB97M-V in C-PCM": 59.2}, {"member": "Si(BH₃⁻)(SiH₃)(OH)–H", "ωB97M-V": 105.3, "PBE0-D3(BJ)": 110.8, "r²SCAN-D4": 103.3, "LC-ωPBE-D3(BJ)": 115.9, "CCSD(T)": 116.6, "ωB97M-V in C-PCM": 108.4}, {"member": "Si(SiH₃)(PH₂)(OH)–H", "ωB97M-V": 83.1, "PBE0-D3(BJ)": 81.7, "LC-ωPBE-D3(BJ)": 95.8, "CCSD(T)": 94.1, "ωB97M-V in C-PCM": 74.1}, {"member": "Si(AsH₂)(SiH₃)(OH)–H", "ωB97M-V": 85.6, "PBE0-D3(BJ)": 85.1, "r²SCAN-D4": 73.5, "LC-ωPBE-D3(BJ)": 96.1, "ωB97M-V in C-PCM": 79.7}]}]}